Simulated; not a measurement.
{"formula": "Ti5Mn4", "space_group": "P-3m1", "property": "magnetic ordering temperature, exchange couplings and magnons", "method": {"name": "r²SCAN linear response, with a classical Monte Carlo", "program": "The DFT code and UppASD 6.0.2"}, "notes": ["The spins are turned slightly, with all the electrons free to relax, and the energy is mapped on E = −Σ J e·e over pairs of unit vectors, so a positive J favours parallel spins.", "The Curie–Weiss temperature is much rougher than an ordering temperature, and can have the wrong sign where couplings compete.", "A coupling's neighbours are the number of such pairs that an atom of its first site has, on average.", "An element's sites are numbered as they come in the structure.", "The remaining notes are on the crystal's structure and ground state.", "r²SCAN can give a metal moments that are too large, or that the real one lacks, and can choose the wrong order.", "r²SCAN's large moments on Mn made several metals' volumes over 5% too large in our tests."], "caution": "Some of these results are doubtful; see the notes after them.", "structure": {"cell": {"a": 4.372, "c": 8.039}, "sites": [["Ti", "1a", 0, 0, 0], ["Ti", "2d", "1/3", "2/3", 0.1986], ["Ti", "2d", "1/3", "2/3", 0.5639], ["Mn", "2c", 0, 0, 0.3286], ["Mn", "2d", "1/3", "2/3", 0.8825]], "relaxed_in": "r²SCAN", "starting_structure": "a guess, made by putting other elements into another crystal's structure, and relaxing or resizing it with learned potentials"}, "values": {"curie_temperature_K": 1060, "mean_field_temperature_K": 1410, "curie_weiss_temperature_K": 1380, "model_keeps_the_order": true, "magnon_bandwidth_meV": 496, "mean_spins_by_hirshfeld_partitioning_μB": {"Mn1": 2.9, "Mn2": 1.74}, "chief_couplings": [{"pair": "Mn1–Mn1", "distance_Å": 2.76, "neighbours": 1, "J_meV": 92.5}, {"pair": "Mn1–Mn1", "distance_Å": 4.37, "neighbours": 6, "J_meV": 14.9}, {"pair": "Mn1–Mn1", "distance_Å": 5.17, "neighbours": 6, "J_meV": 7.4}, {"pair": "Mn1–Mn2", "distance_Å": 3.04, "neighbours": 3, "J_meV": 51.8}, {"pair": "Mn1–Mn2", "distance_Å": 5.33, "neighbours": 3, "J_meV": 7.8}, {"pair": "Mn2–Mn2", "distance_Å": 3.15, "neighbours": 3, "J_meV": 27.2}, {"pair": "Mn2–Mn2", "distance_Å": 4.37, "neighbours": 6, "J_meV": 6.0}]}, "ground_state": {"method": "r²SCAN", "program": "dft", "energy_above_hull_meV_per_atom": 10, "magnetic_order": "ferrimagnetic", "kind_of_order_is_decided_in_this_method": false}, "notes_on_the_results": {"notes": ["In this calculation it is a metal. The moments on Ti1 (0.89 μB), Ti2 (1.05 μB) and Ti3 (1.48 μB) count as induced, and not as spins. Induced moments are by Hirshfeld's partitioning. The spins of Mn1 and Mn2 are given the atoms' own moments, by Hirshfeld's partitioning, since the DFT code's figure for the moment that turns with each is much smaller, or of the other sign. The magnons depend on that choice, and are rough.", "All of one atom's couplings add up to: Mn1 +407, Mn2 +306 meV. The model fades them out between 12 and 24 Å, and each sum is of the faded ones, though the chief couplings are given whole.", "In the model this order is stable against every small turn, so no spiral, canting or other order lies lower.", "The magnons are from linear spin-wave theory without anisotropy, and the stiffness D of ħω = Dq² is 1500 meV Å², the geometric mean of three principal values that run from 710 to 2200. That is an exchange stiffness A of 15 pJ/m. The stiffness is for the crystal's own net moment, which is 0.36 times the sum of the model's spins. With the two so far apart, neither stiffness is given as a value. The higher magnons would be broadened by the electrons' spin flips.", "The response is on a k-mesh of 726 points, with a smearing of 0.1 eV.", "A metal's distant couplings converge slowly. In our test on 142 metals of up to 16 atoms, by the force theorem, a k-mesh 1.5 times as fine, with the couplings faded out by 36 Å, changed the mean-field temperature by a median 1%. It changed those stiffnesses and magnon speeds that we would give as values by a median 3%, and one in ten by over 14%, and it reversed the order's stability against small turns in 9 of the metals.", "The remaining notes are on the crystal's structure and ground state.", "The magnetic order is undecided, since the lowest states are too close to rank with confidence."]}, "run_times": {"this_property": ["r²SCAN single point (9 atoms, 144 k-points, spin-polarised, light settings): 11 s on 4 vCPUs (AMD EPYC).", "r²SCAN single point with exchange couplings (9 atoms, 726 k-points, spin-polarised): 8.9 min on 8 vCPUs (Intel Xeon).", "UppASD, classical Heisenberg Monte Carlo temperature scan with the model's ground state and spin waves (4 spins and 3,383 couplings per cell, supercells of some thousands of spins): 6.6 min on 4 vCPUs (AMD EPYC).", "Together these used 98 vCPU-minutes."]}}